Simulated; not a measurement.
{"material": "amorphous La₅₁Si₄₁Ti₈ oxynitride with 27% N", "family": "silicate, aluminate and oxynitride glasses", "design": {"Al": 0, "Mg": 0, "Sr": 0, "La": 51, "Y": 0, "Sc": 0, "Ta": 0, "Ti": 8, "nitrogen": 27}, "nominal_atomic_percent": {"La": 20.1, "Si": 16.16, "Ti": 3.15, "O": 44.23, "N": 16.36}, "method": "One small cell of this glass, which a learned potential quenched from the melt. r²SCAN in the DFT code relaxed the atoms without spin, in a cell whose volume the potential had set, and HSE06 was run on the result. A gap lies between a cell's highest filled and lowest empty levels at Γ, so tail and defect states count. The formation energy is from the elements' crystals and O₂ and N₂ molecules, with no correction. The quench is many orders of magnitude faster than any real melt's, and the glass has no hydrogen or pores, so a deposited film may be denser or lighter. This composition may crystallise, unmix or lose nitrogen when it is really melted.", "check_against_measurements": "None of these values has been checked against measurements.", "atoms_in_the_cell": {"La": 15, "N": 13, "O": 35, "Si": 13, "Ti": 3}, "shows_crystalline_order": false, "formation_energy_ev_per_atom": -2.822, "r2scan_gap_ev": 2.902, "hse06_gap_ev": 3.931, "relaxation": {"converged": true, "steps": 11, "energy_change_ev": -0.204, "largest_force_left_ev_per_angstrom": 0.045}, "structure_from_the_learned_potential": {"cubic_cell_side_angstrom": 10.488, "positions_angstrom": {"La": [[7.523, 6.83, 5.9], [5.046, 5.409, 9.61], [10.241, 9.788, 0.605], [1.127, 6.729, 3.966], [5.911, 9.009, 8.658], [0.939, 6.099, 8.689], [9.593, 3.375, 0.268], [2.584, 1.619, 10.331], [3.441, 3.749, 6.093], [7.866, 3.596, 3.993], [0.058, 1.631, 7.103], [7.25, 0.067, 5.299], [3.34, 0.038, 6.062], [0.849, 2.279, 3.586], [5.179, 6.708, 2.947]], "N": [[6.667, 1.099, 3.277], [8.27, 9.807, 1.883], [10.13, 3.624, 4.973], [4.834, 2.852, 10.154], [7.331, 1.653, 0.465], [8.56, 10.341, 8.997], [3.12, 8.295, 2.241], [1.448, 9.265, 4.408], [2.97, 8.253, 7.341], [5.869, 3.708, 7.699], [0.181, 8.475, 8.946], [8.336, 4.768, 6.776], [9.128, 8.438, 4.308]], "O": [[1.938, 1.968, 5.664], [5.558, 9.79, 6.569], [8.023, 8.107, 7.818], [1.69, 3.884, 0.644], [0.382, 3.957, 7.607], [3.269, 2.595, 2.168], [6.172, 1.07, 8.606], [2.44, 7.373, 10.091], [6.567, 8.534, 3.866], [2.162, 4.654, 3.257], [9.892, 9.577, 6.604], [5.849, 3.235, 2.233], [3.754, 2.003, 7.842], [6.553, 5.503, 4.297], [4.749, 2.359, 4.872], [9.121, 1.959, 2.328], [3.662, 0.193, 3.57], [3.329, 9.687, 10.181], [5.401, 6.96, 7.454], [0.303, 1.498, 10.122], [3.691, 6.391, 5.322], [3.969, 5.217, 1.367], [1.559, 0.139, 1.955], [9.388, 4.779, 2.314], [0.127, 6.144, 6.149], [9.685, 5.702, 10.198], [8.306, 2.584, 8.571], [1.808, 0.227, 8.05], [4.997, 7.681, 0.236], [9.908, 0.644, 4.733], [7.713, 7.193, 2.04], [3.26, 5.548, 7.797], [6.989, 4.405, 0.176], [7.66, 2.236, 6.12], [0.045, 7.445, 1.91]], "Si": [[6.219, 3.049, 0.654], [2.44, 9.684, 3.0], [5.155, 2.427, 8.534], [2.809, 4.173, 1.824], [3.829, 6.86, 6.889], [7.675, 1.214, 9.31], [3.46, 8.23, 0.566], [9.999, 4.611, 6.312], [9.314, 9.082, 8.107], [10.293, 9.548, 4.898], [7.826, 0.94, 2.035], [7.991, 8.544, 2.993], [7.475, 3.404, 7.268]], "Ti": [[4.881, 1.794, 3.207], [2.05, 9.036, 8.719], [9.255, 6.308, 1.392]]}}, "structure_relaxed_by_dft": {"cubic_cell_side_angstrom": 10.488, "positions_angstrom": {"La": [[7.46, 6.828, 5.853], [5.075, 5.398, 9.578], [10.287, 9.739, 0.617], [1.189, 6.699, 4.006], [5.929, 9.022, 8.63], [0.896, 6.125, 8.753], [9.569, 3.357, 0.261], [2.566, 1.608, 10.377], [3.478, 3.793, 6.056], [7.839, 3.574, 4.004], [0.032, 1.679, 6.97], [7.261, 0.043, 5.299], [3.327, 0.058, 6.061], [0.835, 2.33, 3.52], [5.242, 6.724, 2.805]], "N": [[6.646, 1.049, 3.258], [8.319, 9.822, 1.911], [10.169, 3.596, 5.046], [4.84, 2.876, 10.138], [7.321, 1.654, 0.456], [8.524, 10.342, 8.945], [3.151, 8.31, 2.226], [1.446, 9.227, 4.391], [2.992, 8.296, 7.351], [5.842, 3.687, 7.651], [0.164, 8.488, 8.906], [8.313, 4.769, 6.74], [9.09, 8.455, 4.339]], "O": [[1.977, 1.999, 5.618], [5.539, 9.79, 6.568], [8.041, 8.113, 7.754], [1.666, 3.829, 0.738], [0.311, 3.983, 7.696], [3.322, 2.574, 2.196], [6.138, 1.069, 8.606], [2.381, 7.454, 10.099], [6.561, 8.504, 3.831], [2.251, 4.644, 3.293], [9.909, 9.631, 6.576], [5.858, 3.195, 2.25], [3.724, 2.023, 7.846], [6.504, 5.483, 4.252], [4.827, 2.29, 4.901], [9.062, 2.016, 2.333], [3.663, 0.18, 3.582], [3.352, 9.716, 10.17], [5.378, 6.95, 7.427], [0.296, 1.467, 10.208], [3.594, 6.373, 5.366], [3.965, 5.197, 1.311], [1.586, 0.142, 1.957], [9.472, 4.785, 2.388], [0.147, 6.141, 6.188], [9.665, 5.686, 10.257], [8.264, 2.61, 8.592], [1.791, 0.242, 8.044], [4.973, 7.673, 0.208], [9.935, 0.648, 4.678], [7.763, 7.197, 2.026], [3.23, 5.557, 7.83], [6.982, 4.424, 0.24], [7.712, 2.206, 6.141], [0.098, 7.429, 1.941]], "Si": [[6.203, 3.056, 0.674], [2.445, 9.672, 3.001], [5.133, 2.421, 8.526], [2.851, 4.147, 1.843], [3.79, 6.859, 6.916], [7.651, 1.21, 9.297], [3.453, 8.261, 0.55], [9.994, 4.628, 6.352], [9.316, 9.1, 8.058], [10.296, 9.551, 4.872], [7.818, 0.938, 2.019], [7.999, 8.544, 2.991], [7.464, 3.403, 7.258]], "Ti": [[4.874, 1.74, 3.237], [2.044, 9.063, 8.708], [9.312, 6.288, 1.455]]}}, "run_times": ["a learned potential's quench at 7 K/ps in LAMMPS, 4 melts to a run, 4 runs (398 to 401 atoms): 3,267 to 4,232 s each on 4 vCPUs (AMD EPYC).", "a learned potential's quench of 6 small cells in LAMMPS (81 atoms): 221 s on 4 vCPUs (AMD EPYC).", "r²SCAN relaxation, 6 runs (79 to 81 atoms): 62 to 182 s each on 16 vCPUs (Intel Xeon).", "r²SCAN single point, 6 runs (79 to 81 atoms): 11 to 21 s each on 16 vCPUs (Intel Xeon).", "HSE06 single point, 6 runs (79 to 81 atoms): 24 to 40 s each on 16 vCPUs (AMD EPYC, Intel Xeon)."]}